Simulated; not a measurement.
{"formula": "CaY2Ge2", "space_group": "P4/mbm", "property": "Bader charges", "method": {"name": "r²SCAN, with Bader's analysis of the density", "program": "our DFT code", "known_error": "In our tests on over 100 crystals, our DFT code's and VASP's mean charges of an element differed by 0.01 e in the median, and by about 0.3 e at most, in perchlorates, where our DFT code's match a calculation with all the electrons."}, "notes": ["A Bader charge is not an oxidation state: in a salt it's usually smaller, and in an alloy it also counts how the atoms share the space.", "Our own script averages the atoms' charges, and gives any maximum of the density on a bond between two like atoms of a non-metal or metalloid to those atoms.", "Electrons between the atoms, as in an electride, count as an atom's unless the density has a maximum there."], "values": {"mean_charges_e": {"Ca": 1.24, "Y": 1.37, "Ge": -1.85}, "mean_basin_volumes_Å3": {"Ca": 14.6, "Y": 20.2, "Ge": 32.6}, "electrons_outside_the_atoms_per_formula_unit": 0.29}, "structure": {"cell": {"a": 7.576, "c": 4.309}, "sites": [["Ca", "2a", 0, 0, 0], ["Y", "4h", 0.1765, 0.6765, 0.5], ["Ge", "4g", 0.3814, 0.8814, 0]], "relaxed_in": "r²SCAN", "starting_structure": "a guess, made by putting other elements into another crystal's structure, and relaxing or resizing it with learned potentials"}, "ground_state": {"method": "r²SCAN", "program": "our DFT code", "energy_above_hull_meV_per_atom": 88, "magnetic_order": "none"}, "notes_on_the_results": {"notes": ["The density has maxima away from the nuclei, whose 0.29 electrons per formula unit belong to no atom.", "The basins leave out 3% of the cell, where the density is under 0.001 electrons per bohr³ or belongs to no atom."]}, "run_times": {"this_property": ["Our DFT code, r²SCAN single point with Bader charges (10 atoms, 350 k-points): 23 s on 4 vCPUs (AMD EPYC)."]}}